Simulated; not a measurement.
{"material": "Pm-3m K₃AuO(110) on I4/mmm Ba₂ZrS₄(001)", "family": "junctions of semiconductors and insulators", "design": {"substrate": "Ba2ZrS4", "film": "K3AuO", "fit": 1}, "method": "One abrupt interface between two stoichiometric slabs in vacuum, at 0 K, with the film strained to the substrate. Indices are on the axes of each space group's standard setting. Each crystal was relaxed beforehand in r²SCAN+rVV10 in VASP. The learned potential PET-MAD ranked its faces and endings, and with D3 chose the arrangement, and but for magnetic metals and some other magnets set the film's thinning and inner displacements and each slab's far face, which DFT holds as they are. r²SCAN+rVV10 in our DFT code (PAW, 480 eV, dipole correction) relaxed up to 6 Å on each side of the interface, and the same atoms of each slab alone, for up to three pairs of endings. The values are those of the pair with the highest work of separation less the cost of its two cuts, which is the potential's less what the bare slabs gain in DFT. Band edges are those of the unstrained bulk crystals in HSE06, plus any spin–orbit shift from r²SCAN in VASP, lined up by the atoms' potentials in each slab's middle, and followed to the interface along any field there.", "check_against_measurements": {"summary": "The valence offsets were compared with published measurements on 103 pairs, whatever face was measured, and the conduction offsets on 40, many of them derived from measured gaps. They were 0.91 and 0.93 eV off (root mean square). Half of the valence offsets were within 0.38 eV, but 19 missed by over 1 eV, and the worst by 3.9 eV. Sorted afterwards, those with a face that is said to be made neutral by a partly filled plane, or with a warning of a field, did no better than predicting no change, and those with a gap of over 6 eV were about 1.2 eV off. The work and the dipole are unchecked. About a fifth of the library was added after this comparison: most of its magnets, ordered alloys and semimetals, every crystal of over 24 atoms, and those with Pr, Nd or a noble gas.", "properties": {"valence offset": {"bar": "missed, with a mean error in a change of 0.92 eV, against a bar of 0.35 and 1.76 for predicting no change", "least_change_taken_as_resolved": "0.95 eV"}, "conduction offset": {"bar": "missed, with a mean error in a change of 0.70 eV, against a bar of 0.35 and 1.42 for predicting no change", "least_change_taken_as_resolved": "0.95 eV"}}}, "known_limit": "Our DFT code often warns that a k-mesh, which is shifted off Γ, lacks the crystal's symmetry. For 107 bulk crystals with that warning, the HSE06 gaps were within 0.1 eV of VASP's. Its effect on the slabs is untested.", "warnings": ["Nothing tests how far the two crystals would react in time, or whether this interface could be grown. Other faces, endings or oxygen contents can give very different values."], "caution": "Some of these results are doubtful; see the notes after them.", "substrate": {"formula": "Ba2ZrS4", "space_group": "I4/mmm", "lattice_lengths_A": [4.958, 4.958, 15.764], "face": "(001)", "cells_in_the_ending": 1, "outer_planes_before_relaxing": "S, Ba at 0.3 Å, ZrS₂ at 2.6 Å", "on_the_relaxed_bare_face": "each element's outermost atom lies at a depth of 0.0 Å for S, 0.4 Å for Ba and 2.5 Å for Zr", "hse06_gap_eV": 1.36, "r2scan_rvv10_gap_without_spin_orbit_coupling_eV": 0.9, "spin_orbit_coupling_included": true, "bare_ionisation_energy_eV": 4.93, "bare_electron_affinity_eV": 3.57}, "film": {"formula": "K3AuO", "space_group": "Pm-3m", "lattice_lengths_A": [5.185, 5.185, 5.185], "face": "(110)", "cells_in_the_ending": 1, "outer_planes_before_relaxing": "K, KAuO at 1.8 Å (the cut goes through a plane of K₂, and leaves it partly filled, with K)", "on_the_relaxed_bare_face": "each element's outermost atom lies at a depth of 0.0 Å for K, 1.3 Å for O and 1.6 Å for Au", "note": "The lattice lengths are the unstrained crystal's, and the bare levels the strained film's.", "hse06_gap_eV": 1.41, "r2scan_rvv10_gap_without_spin_orbit_coupling_eV": 0.65, "spin_orbit_coupling_included": true, "bare_ionisation_energy_eV": 2.31, "bare_electron_affinity_eV": 0.91}, "fit": "2 cells of K₃AuO(110) on 3 of Ba₂ZrS₄(001), with [001] along [010], in 73.8 Å² and 123 atoms; the film is strained by +1.4% and −4.4% in the plane and +0.4% along its normal", "values": {"valence_offset_eV": -0.19, "conduction_offset_eV": -0.15, "work_of_separation_J_per_m2": 0.73, "shortest_distance_across_A": 2.39, "interface_dipole_eV": -2.81, "alignment": "between types I and II, as the two conduction edges are nearly level"}, "standard_errors": {}, "definitions": {"valence_offset_eV": "The film's valence edge less the substrate's.", "conduction_offset_eV": "The film's conduction edge less the substrate's.", "work_of_separation_J_per_m2": "The energy to part the interface into two relaxed slabs, with the film still strained.", "shortest_distance_across_A": "The shortest distance between an atom of the substrate and one of the film.", "interface_dipole_eV": "How far joining raises the film's levels against the substrate's, from where a common vacuum level puts them."}, "search": ["the learned potential PET-MAD, with D3's dispersion, relaxed 32 placings, and has a work of separation of 0.75 J/m² for this one", "Ba₂ZrS₄ ends, before relaxing and in one cell of its face, in S, Ba at 0.3 Å, ZrS₂ at 2.6 Å", "K₃AuO ends, before relaxing and in one cell of its face, in K, KAuO at 1.8 Å (the cut goes through a plane of K₂, and leaves it partly filled, with K)"], "other_endings": [], "bonding": "shortest distance across 2.39 Å (O–Ba, the film's atom first); contacts within 1.17 times their covalent radii and 0.7 Å of both atoms' shortest: O–Ba 2.7 per nm² at 2.39–2.48 Å, K–S 9.5 per nm² at 3.11–3.42 Å, K–Ba 1.4 per nm² at 3.52 Å", "structure": {"cell_A": [[4.958, 0.0, 0.0], [0.0, 14.875, 0.0], [0.0, 0.0, 57.6]], "symbols": "S Ba Zr S S Ba S S Ba Zr S S Ba S S Ba Zr S S Ba S S Ba Zr S S Ba S S Ba Zr S S Ba S S Ba Zr S S Ba S S Ba Zr S S Ba S S Ba Zr S S Ba S S Ba Zr S S Ba S K K Au O K K K Au O K K K Au O K K K Au O K K K Au O K K K Au O K K K Au O K K K Au O K K K Au O K K K Au O K K K Au O K K K Au O K", "substrate_atoms": 63, "positions_from_the_learned_potential_A": [[4.95, 4.95, 6.86], [2.49, 2.48, 7.29], [0.0, 4.96, 9.4], [2.48, 4.96, 9.43], [0.01, 2.48, 9.43], [2.48, 2.48, 11.67], [0.0, 0.0, 12.01], [2.48, 2.48, 14.74], [0.0, 0.0, 15.08], [2.48, 2.48, 17.32], [4.96, 2.48, 17.32], [2.48, 4.96, 17.32], [4.96, 4.96, 19.55], [2.48, 2.48, 19.89], [4.96, 4.96, 22.62], [2.48, 2.48, 22.96], [0.0, 0.01, 25.24], [2.48, 0.04, 25.17], [0.01, 2.49, 25.26], [2.49, 2.76, 27.61], [4.95, 14.78, 27.78], [4.95, 9.91, 6.86], [2.49, 7.44, 7.29], [0.0, 9.91, 9.4], [2.48, 9.91, 9.43], [0.01, 7.44, 9.43], [2.48, 7.44, 11.67], [0.0, 4.96, 12.01], [2.48, 7.44, 14.74], [0.0, 4.96, 15.08], [2.48, 7.44, 17.32], [4.96, 7.44, 17.32], [2.48, 9.92, 17.32], [4.96, 9.92, 19.55], [2.48, 7.44, 19.89], [4.96, 9.92, 22.62], [2.48, 7.44, 22.96], [0.0, 4.94, 25.16], [2.48, 4.98, 25.12], [0.0, 7.43, 25.08], [2.48, 7.29, 27.2], [0.0, 5.18, 27.74], [4.95, 14.87, 6.86], [2.49, 12.39, 7.29], [0.0, 14.87, 9.4], [2.48, 14.87, 9.43], [0.01, 12.39, 9.43], [2.48, 12.4, 11.67], [0.0, 9.92, 12.01], [2.48, 12.4, 14.74], [0.0, 9.92, 15.08], [2.48, 12.4, 17.32], [4.96, 12.4, 17.32], [2.48, 14.88, 17.32], [4.96, 14.88, 19.55], [2.48, 12.4, 19.89], [4.96, 14.88, 22.62], [2.48, 12.4, 22.96], [4.96, 9.92, 25.2], [2.48, 9.88, 25.22], [0.01, 12.38, 25.17], [2.49, 12.44, 27.38], [4.96, 9.75, 27.8], [2.48, 5.53, 50.74], [0.01, 8.13, 49.54], [0.0, 4.1, 49.09], [2.49, 7.51, 49.34], [2.48, 2.11, 47.57], [2.49, 5.93, 47.3], [0.01, 3.91, 45.63], [0.01, 7.63, 45.63], [2.49, 3.91, 45.63], [2.49, 5.77, 43.78], [2.49, 2.05, 43.78], [0.01, 7.63, 41.94], [0.01, 3.91, 41.94], [2.49, 7.63, 41.94], [2.49, 2.05, 40.1], [2.49, 5.77, 40.1], [0.01, 3.91, 38.26], [0.01, 7.63, 38.26], [2.49, 3.91, 38.26], [2.49, 5.77, 36.42], [2.49, 2.05, 36.42], [0.0, 7.47, 34.66], [4.96, 4.0, 34.44], [2.48, 7.61, 34.51], [2.49, 2.09, 32.7], [2.47, 5.97, 32.5], [0.01, 3.48, 30.37], [4.95, 7.98, 31.25], [2.48, 2.78, 29.96], [2.48, 0.13, 29.75], [2.48, 12.96, 50.74], [0.01, 0.7, 49.54], [0.0, 11.54, 49.09], [2.49, 0.07, 49.34], [2.48, 9.55, 47.57], [2.49, 13.36, 47.3], [0.01, 11.35, 45.63], [0.01, 0.19, 45.63], [2.49, 11.35, 45.63], [2.49, 13.21, 43.78], [2.49, 9.49, 43.78], [0.01, 0.19, 41.94], [0.01, 11.35, 41.94], [2.49, 0.19, 41.94], [2.49, 9.49, 40.1], [2.49, 13.21, 40.1], [0.01, 11.35, 38.26], [0.01, 0.19, 38.26], [2.49, 11.35, 38.26], [2.49, 13.21, 36.42], [2.49, 9.49, 36.42], [0.01, 0.22, 34.84], [4.96, 11.38, 34.56], [2.48, 0.21, 34.62], [2.49, 9.55, 33.0], [2.48, 13.29, 32.77], [0.0, 12.28, 30.21], [4.96, 0.28, 31.73], [2.48, 12.26, 29.81], [2.47, 9.77, 29.72]], "relaxed_positions_A": [[4.95, 4.95, 6.86], [2.49, 2.48, 7.29], [0.0, 4.96, 9.4], [2.48, 4.96, 9.43], [0.01, 2.48, 9.43], [2.48, 2.48, 11.67], [0.0, 0.0, 12.01], [2.48, 2.48, 14.74], [0.0, 0.0, 15.08], [2.48, 2.48, 17.32], [4.96, 2.48, 17.32], [2.48, 4.96, 17.32], [4.96, 4.96, 19.55], [2.48, 2.48, 19.89], [4.96, 4.96, 22.62], [2.48, 2.48, 22.96], [0.0, 0.02, 25.25], [2.48, 0.04, 25.19], [0.0, 2.5, 25.28], [2.48, 2.78, 27.63], [4.96, 14.77, 27.81], [4.95, 9.91, 6.86], [2.49, 7.44, 7.29], [0.0, 9.91, 9.4], [2.48, 9.91, 9.43], [0.01, 7.44, 9.43], [2.48, 7.44, 11.67], [0.0, 4.96, 12.01], [2.48, 7.44, 14.74], [0.0, 4.96, 15.08], [2.48, 7.44, 17.32], [4.96, 7.44, 17.32], [2.48, 9.92, 17.32], [4.96, 9.92, 19.55], [2.48, 7.44, 19.89], [4.96, 9.92, 22.62], [2.48, 7.44, 22.96], [0.0, 4.95, 25.16], [2.48, 4.98, 25.14], [0.0, 7.44, 25.1], [2.48, 7.3, 27.21], [0.0, 5.18, 27.76], [4.95, 14.87, 6.86], [2.49, 12.39, 7.29], [0.0, 14.87, 9.4], [2.48, 14.87, 9.43], [0.01, 12.39, 9.43], [2.48, 12.4, 11.67], [0.0, 9.92, 12.01], [2.48, 12.4, 14.74], [0.0, 9.92, 15.08], [2.48, 12.4, 17.32], [4.96, 12.4, 17.32], [2.48, 14.88, 17.32], [4.96, 14.88, 19.55], [2.48, 12.4, 19.89], [4.96, 14.88, 22.62], [2.48, 12.4, 22.96], [4.96, 9.92, 25.19], [2.48, 9.88, 25.23], [0.0, 12.38, 25.18], [2.48, 12.42, 27.39], [4.96, 9.77, 27.82], [2.48, 5.49, 50.75], [0.0, 8.1, 49.55], [-0.0, 4.07, 49.1], [2.48, 7.48, 49.35], [2.48, 2.08, 47.58], [2.49, 5.89, 47.31], [0.0, 3.88, 45.63], [0.0, 7.6, 45.63], [2.48, 3.88, 45.63], [2.48, 5.74, 43.79], [2.48, 2.02, 43.79], [0.0, 7.6, 41.95], [0.0, 3.88, 41.95], [2.48, 7.6, 41.95], [2.48, 2.02, 40.11], [2.48, 5.74, 40.11], [0.0, 3.88, 38.27], [0.0, 7.6, 38.27], [2.48, 3.88, 38.27], [2.48, 5.74, 36.43], [2.48, 2.02, 36.43], [0.0, 7.45, 34.63], [4.96, 3.97, 34.49], [2.48, 7.59, 34.54], [2.48, 2.06, 32.7], [2.48, 5.96, 32.51], [0.0, 3.46, 30.36], [4.96, 7.95, 31.23], [2.48, 2.76, 30.02], [2.48, 0.13, 29.73], [2.48, 12.93, 50.75], [0.0, 0.66, 49.55], [-0.0, 11.51, 49.1], [2.48, 0.04, 49.35], [2.48, 9.52, 47.58], [2.49, 13.33, 47.31], [0.0, 11.32, 45.63], [0.0, 0.16, 45.63], [2.48, 11.32, 45.63], [2.48, 13.17, 43.79], [2.48, 9.46, 43.79], [0.0, 0.16, 41.95], [0.0, 11.32, 41.95], [2.48, 0.16, 41.95], [2.48, 9.46, 40.11], [2.48, 13.17, 40.11], [0.0, 11.32, 38.27], [0.0, 0.16, 38.27], [2.48, 11.32, 38.27], [2.48, 13.17, 36.43], [2.48, 9.46, 36.43], [0.0, 0.22, 34.81], [4.96, 11.33, 34.63], [2.48, 0.16, 34.64], [2.48, 9.53, 33.01], [2.48, 13.27, 32.73], [0.0, 12.29, 30.13], [4.96, 0.27, 31.7], [2.48, 12.25, 29.87], [2.48, 9.76, 29.73]], "largest_force_eV_per_A": 0.008}, "notes_on_the_results": {"warnings": ["The slab of K₃AuO carries a field, by which its levels are put 0.13 eV lower at the interface than in its middle. The values are less sure for that.", "K₃AuO's bare levels, and so the dipole, are those of its partly filled plane, and may be far from a real surface's. So may the line-up, where the crystals hardly bond.", "The joined cell has rearranged, moving an atom of K in K₃AuO by 2.0 Å, and another search could end elsewhere."]}, "run_times": ["structure search with the learned potential PET-MAD and D3 (123 atoms): 309 s on 16 vCPUs (AMD EPYC).", "r²SCAN+rVV10 potentials and edges of a bulk crystal in our DFT code, 2 runs (5 to 7 atoms): 5 to 7 s each on 16 vCPUs (AMD EPYC).", "HSE06 band edges of a bulk crystal in our DFT code, 2 runs (5 to 7 atoms): 5 to 10 s each on 16 vCPUs (AMD EPYC).", "r²SCAN+rVV10 relaxation of a slab in our DFT code, 3 runs (60 to 123 atoms): 27 to 677 s each on 16 vCPUs (AMD EPYC, Intel Xeon).", "r²SCAN+rVV10 single point of a slab in our DFT code, 3 runs (60 to 123 atoms): 19 to 282 s each on 16 vCPUs (AMD EPYC, Intel Xeon)."]}